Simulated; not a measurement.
{"series": "Pairs of B on a site of C with a defect on a site of C in 3C-SiC, at the charge 0", "what_changes": "the partner", "about": "These values are gathered from the members' own records, and the series may have further members that aren't given here. A pair of members is compared in the methods that have both. The methods disagree on it if two put it in opposite orders, each by more than any stated margin, and it's otherwise too close to tell if one is within that margin. Signs are counted likewise. A percentage is null where the mean size is within the margin. Agreement between methods doesn't show that they're right.", "quantities": [{"quantity": "the relaxation volume, in Å³", "methods_and_checks": ["Plane-wave PAW DFT, from supercells' stresses, with each method on its own lattice. Against measurements, and as a share of their mean size, HSE06 missed the volumes of 12 dopants in Si, Ge, GaAs and diamond by 20% on average, the pressure shifts of 16 levels in Si, Ge, GaAs and InP by 19%, and the traceless dipoles of 6 defects in Si and diamond by 26%, with every clear sign right. Most of those levels' shifts are largely the band's own. No other host was checked, and so no oxide or nitride."], "members": [{"member": "B on a site of C", "HSE06": 8.4, "DD-r²SCAN": 8.6, "r²SCAN": 8.9}, {"member": "N on a site of C", "HSE06": 2.2, "DD-r²SCAN": 2.2, "r²SCAN": 2.3}, {"member": "a vacancy of C", "HSE06": 3.1, "DD-r²SCAN": 3.4, "r²SCAN": 3.5}], "agreement": {"margin": 0.7, "all methods": {"on_each_member's_sign": {"agree": 3, "disagree": 0}, "on_each_pair's_order": {"agree": 3, "disagree": 0}}, "DD-r²SCAN against HSE06": {"on_each_member's_sign": {"agree": 3, "disagree": 0}, "on_each_pair's_order": {"agree": 3, "disagree": 0}, "mean_difference": 0.167, "mean_absolute_difference_as_percent_of_the_mean_size": 3.6, "mean_absolute_difference_in_changes_between_members_as_percent_of_their_mean_size": 4.8}, "r²SCAN against HSE06": {"on_each_member's_sign": {"agree": 3, "disagree": 0}, "on_each_pair's_order": {"agree": 3, "disagree": 0}, "mean_difference": 0.333, "mean_absolute_difference_as_percent_of_the_mean_size": 7.3, "mean_absolute_difference_in_changes_between_members_as_percent_of_their_mean_size": 6.5}}}]}